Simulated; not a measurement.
{"formula": "Y2ZnRhO6", "space_group": "P2_1/c", "property": "altermagnetism and spin splitting", "method": {"name": "r²SCAN", "program": "dft", "known_error": "Its classing of a given order agreed with a second analysis for all 137 antiferromagnets in our tests, so it is as sure as the calculated order and structure."}, "notes": ["These values belong to the calculated collinear order, which may well not be the real one, and another order would have others.", "The remaining notes are on the crystal's structure and ground state.", "r²SCAN can choose the wrong magnetic order, or give one to a crystal that really has none."], "caution": "The crystal's structure or ground state is in some doubt; see the notes after the results.", "structure": {"cell": {"a": 5.297, "b": 5.68, "c": 9.204, "beta": 124.44}, "sites": [["Y", "4e", 0.2215, 0.0775, 0.747], ["Zn", "2a", 0, 0, 0], ["Rh", "2d", 0.5, 0, 0.5], ["O", "4e", 0.1266, 0.1917, 0.44], ["O", "4e", 0.2603, 0.7022, 0.4373], ["O", "4e", 0.3765, 0.0428, 0.2546]], "relaxed_in": "r²SCAN", "starting_structure": "a guess, made by putting other elements into another crystal's structure, and relaxing or resizing it with learned potentials"}, "values": {"is_altermagnet": false, "largest_spin_moment_within_a_sphere_μB": 0.49, "best_other_order_less_best_altermagnet_meV_per_magnetic_atom": -5.1}, "ground_state": {"method": "r²SCAN", "program": "dft", "energy_above_hull_meV_per_atom": 39, "magnetic_order": "antiferromagnetic"}, "notes_on_the_results": {"notes": ["In the calculated order, spins are opposed in all of the Rh–Rh pairs at 5.30 Å and in all at 5.41 Å. The real crystal's pattern can be another.", "It isn't an altermagnet, since a translation takes one spin's atoms to the other's, which makes the two spins' bands the same at every k-point. Of the orders that were searched, the best altermagnet lies 5.1 meV per Rh higher. That compares the best order of each sort on the structure and k-points of the search's rougher runs, and so leaves out what each gains by relaxing.", "The remaining notes are on the crystal's structure and ground state.", "Without a U, the gap in r²SCAN of a compound with moments on an open d shell can be several times too narrow.", "The ground state leaves out spin–orbit coupling, which is strong on Rh, and can change or remove the moments, and with them the order and any gap."]}}